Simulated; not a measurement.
{"series": "The size of Al on a site of Si in crystals with a gap, at the charge +1", "what_changes": "the host", "about": "These values are gathered from the members' own records, and the series may have further members that aren't given here. A pair of members is compared in the methods that have both. The methods disagree on it if two put it in opposite orders, each by more than any stated margin, and it's otherwise too close to tell if one is within that margin. Signs are counted likewise. A percentage is null where the mean size is within the margin. Agreement between methods doesn't show that they're right.", "quantities": [{"quantity": "the relaxation volume with the Fermi level tied to the conduction band's edge, in Å³", "methods_and_checks": ["Plane-wave PAW DFT, from supercells' stresses, with each method on its own lattice. Against measurements, and as a share of their mean size, HSE06 missed the volumes of 12 dopants in Si, Ge, GaAs and diamond by 20% on average, the pressure shifts of 16 levels in Si, Ge, GaAs and InP by 19%, and the traceless dipoles of 6 defects in Si and diamond by 26%, with every clear sign right. Most of those levels' shifts are largely the band's own. No other host was checked, and so no oxide or nitride."], "members": [{"member": "orthorhombic Si2N2O", "HSE06": 14.2, "DD-r²SCAN": 14.8, "HSEsol": 13.9}, {"member": "α-quartz", "note": "This volume may depend on the supercell."}]}]}